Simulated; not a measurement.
{"formula": "RaTe2", "space_group": "C2/c", "property": "Bader charges", "method": {"name": "r²SCAN+rVV10, with Bader's analysis of the density", "program": "our DFT code", "known_error": "In our tests on over 100 crystals, our DFT code's and VASP's mean charges of an element differed by 0.01 e in the median, and by about 0.3 e at most, in perchlorates, where our DFT code's match a calculation with all the electrons."}, "notes": ["A Bader charge is not an oxidation state: in a salt it's usually smaller, and in an alloy it also counts how the atoms share the space.", "Our own script averages the atoms' charges, and gives any maximum of the density on a bond between two like atoms of a non-metal or metalloid to those atoms.", "The values leave out spin–orbit coupling.", "The remaining notes are on the crystal's structure and ground state.", "Nearly all the compounds of Ra from which the hull is built are copies of like elements' compounds, so a missing competing phase is likelier than usual.", "Without spin–orbit coupling, a narrow gap in r²SCAN+rVV10 of a compound of Sb, Te, Hg or Tl can be too wide as well as too narrow.", "With spin–orbit coupling a gap in r²SCAN+rVV10 is usually too narrow, so it needn't be nearer the real one than the gap without."], "values": {"mean_charges_e": {"Ra": 1.46, "Te": -0.73}, "mean_basin_volumes_Å3": {"Ra": 33.8, "Te": 47.9}}, "structure": {"cell": {"a": 10.875, "b": 5.334, "c": 10.07, "beta": 117.46}, "sites": [["Ra", "4e", 0, 0.1153, 0.25], ["Te", "8f", 0.1538, 0.3851, 0.0314]], "relaxed_in": "r²SCAN+rVV10", "starting_structure": "a guess, made by putting other elements into another crystal's structure, with its cell estimated from like compounds, by learned potentials and a fit to DFT's volumes"}, "ground_state": {"method": "r²SCAN+rVV10", "program": "our DFT code", "energy_above_hull_meV_per_atom": 31, "magnetic_order": "none"}, "notes_on_the_results": {"notes": ["The remaining notes are on the crystal's structure and ground state.", "Another structure of this formula, one built by analogy with a form of BaTe₂, in space group I4/mcm, lies 22 meV per atom below the crystal."]}, "run_times": {"this_property": ["Our DFT code, r²SCAN+rVV10 single point with Bader charges (6 atoms, 192 k-points): 33 s on 4 vCPUs (AMD EPYC)."]}}